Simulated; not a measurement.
{"formula": "Y20Ge12C", "space_group": "P2/m", "property": "Bader charges", "method": {"name": "r²SCAN, with Bader's analysis of an all-electron density by linearised augmented plane waves (LAPW), on the structure that was relaxed by PAW", "program": "The DFT code, after a first analysis in the DFT code", "known_error": "LAPW is used since a first analysis by PAW showed a very flat density between the atoms. There a small change of the density can create, remove or multiply the electrons outside the atoms, and the DFT code warns that even a small error or strain can change an atom's charge by over 1 e. We give no figure for LAPW's own error, and these values are for one functional, one volume and one k-mesh, and for its default basis. A larger basis can still change or remove a faint maximum."}, "notes": ["Sites are numbered by element in the order of the structure's list, and are given only where an element's atoms differ by 0.05 e or more.", "A Bader charge is not an oxidation state: in a salt it's usually smaller, and in an alloy it also counts how the atoms share the space.", "Our own script averages the atoms' charges, and gives any maximum of the density on a bond between two like atoms of a non-metal or metalloid to those atoms.", "Electrons between the atoms, as in an electride, count as an atom's unless the density has a maximum there."], "structure": {"cell": {"a": 6.475, "b": 14.704, "c": 8.493, "beta": 90.01}, "sites": [["Y", "2i", 0, 0.3367, 0], ["Y", "2j", 0.5, 0.3285, 0], ["Y", "2k", 0, 0.1699, 0.5], ["Y", "2l", 0.5, 0.1626, 0.5], ["Y", "2m", 0.2266, 0, 0.7668], ["Y", "2n", 0.2548, 0.5, 0.2567], ["Y", "4o", 0.2273, 0.1166, 0.117], ["Y", "4o", 0.2517, 0.3788, 0.6208], ["Ge", "2m", 0.2411, 0, 0.3989], ["Ge", "2n", 0.2572, 0.5, 0.894], ["Ge", "4o", 0.2442, 0.1995, 0.8007], ["Ge", "4o", 0.2529, 0.3032, 0.3029], ["C", "1a", 0, 0, 0]], "relaxed_in": "r²SCAN", "starting_structure": "a guess, made by putting other elements into another crystal's structure, and relaxing or resizing it with learned potentials"}, "values": {"mean_charges_e": {"Y": 1.5, "Ge": -2.23, "C": -2.57}, "charges_of_unlike_sites_e": {"Y1": 1.51, "Y2": 1.53, "Y3": 1.51, "Y4": 1.54, "Y5": 1.58, "Y6": 1.39, "Y7": 1.58, "Y8": 1.39, "Ge1": -2.19, "Ge2": -2.27, "Ge3": -2.21, "Ge4": -2.26}, "mean_basin_volumes_Å3": {"Y": 18.0, "Ge": 35.0, "C": 22.3}, "electrons_outside_the_atoms_per_formula_unit": 0.65}, "ground_state": {"method": "r²SCAN", "program": "dft", "energy_above_hull_meV_per_atom": 3, "magnetic_order": "none"}, "notes_on_the_results": {"notes": ["The density has maxima away from the nuclei, whose 0.65 electrons per formula unit belong to no atom.", "Those maxima are faint: on the way to a nearby nucleus the density falls by at most 0.14%. The charges of a formula unit's atoms add up to the electrons outside the atoms, and so depend on them too.", "Without the faint maxima, the charge of one of Y's sites would be about 0.11 e lower, by a rough estimate that shares each maximum equally among its nearest atoms.", "No other run in this record confirms LAPW's figures."]}, "run_times": {"this_property": ["r²SCAN single point with Bader charges (33 atoms, 120 k-points): 82 s on 16 vCPUs (Intel Xeon).", "r²SCAN all-electron LAPW single point with Bader charges (33 atoms, 120 k-points): 2.9 min on 16 vCPUs (Intel Xeon).", "Together these used 68 vCPU-minutes."]}}